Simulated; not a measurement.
{"formula": "Ra3Sc2S6", "space_group": "I4/mmm", "property": "Bader charges", "method": {"name": "r²SCAN+rVV10, with Bader's analysis of the density", "program": "our DFT code", "known_error": "In our tests on over 100 crystals, our DFT code's and VASP's mean charges of an element differed by 0.01 e in the median, and by about 0.3 e at most, in perchlorates, where our DFT code's match a calculation with all the electrons."}, "notes": ["A Bader charge is not an oxidation state: in a salt it's usually smaller, and in an alloy it also counts how the atoms share the space.", "Our own script averages the atoms' charges, and gives any maximum of the density on a bond between two like atoms of a non-metal or metalloid to those atoms.", "The values leave out spin–orbit coupling.", "The remaining notes are on the crystal's structure and ground state.", "Nearly all the compounds of Ra from which the hull is built are copies of like elements' compounds, so a missing competing phase is likelier than usual.", "The gap in r²SCAN+rVV10 is typically 20 to 30% too narrow, by our tests."], "values": {"mean_charges_e": {"Ra": 1.54, "Sc": 1.82, "S": -1.38}, "mean_basin_volumes_Å3": {"Ra": 31.0, "Sc": 11.1, "S": 33.4}}, "structure": {"cell": {"a": 4.971, "c": 25.542}, "sites": [["Ra", "2a", 0, 0, 0], ["Ra", "4e", 0, 0, 0.1767], ["Sc", "4e", 0, 0, 0.3968], ["S", "4e", 0, 0, 0.303], ["S", "8g", 0, 0.5, 0.0837]], "relaxed_in": "r²SCAN+rVV10", "starting_structure": "a guess, made by putting other elements into another crystal's structure, with its cell estimated from like compounds, by learned potentials and a fit to DFT's volumes"}, "ground_state": {"method": "r²SCAN+rVV10", "program": "our DFT code", "energy_above_hull_meV_per_atom": 0, "magnetic_order": "none"}, "run_times": {"this_property": ["Our DFT code, r²SCAN+rVV10 single point with Bader charges (11 atoms, 128 k-points): 25 s on 4 vCPUs (Intel Xeon)."]}}